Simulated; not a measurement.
{"title": "Ordered monolayers of R–PO(OH)₂ (R = 1H,1H,2H,2H-perfluorodecyl) on bare TiN(100)", "method": "Plane-wave PAW DFT in VASP 6.6.1, at 0 K with no vibrations. rev-vdW-DF2 relaxed the structures, and r²SCAN+rVV10, optB88-vdW and BEEF-vdW are single points on those. The three vdW-DFs use VASP's recommended PAW datasets at 500 eV, and r²SCAN+rVV10 harder ones at 600 eV. The single points have real-space projectors, a dipole correction and on a metal a finer mesh of k-points than the relaxations. Smearing is Gaussian, of 0.15 eV on a metal and otherwise 0.03, and energies are extrapolated to none. At each density, rigid molecules with extended chains were packed from random starts, the learned potential PET-MAD-S with D3 relaxed and varied the best of those, and DFT relaxed the lowest few. The free molecule is the lowest of up to four conformers, with its chain extended.", "known_errors": "This kind of calculation missed our marks against measured monolayers, each of which was compared at its measured density, or else at the one with the lowest energy per molecule. For 33 layers the change of work function was off by 0.5 to 0.6 eV (69 to 87%, by the functional), mostly too negative, which is about as poor as guessing one value. Only 8 of those were measured from a clean face, and there rev-vdW-DF2 was off by 0.4 eV (56%). The tilts of 22 were off by 23° (109%), mostly too large. The thicknesses of 13 were off by 18%, and the densities of 18 by 19%, both mostly too small. The energies are unchecked. A second, harder search of 55 random layers found a packing over 0.1 eV lower for 3 of them, by up to 0.3 eV (16%). It moved their changes of work function, which depend strongly on the packing, by about 0.14 eV (12%) on average, and by up to 1.6 eV. Finer k-points moved 16 layers' energies by at most 0.02 eV (0.3% on average). The layer is a perfect crystal with at most three molecules in its cell, on a flat face. So small a cell can space the heads unevenly, which overstates a layer's crowding. A real layer has disordered chains, domains and pinholes, and may rebuild the face, as thiolates do on Cu, Ag and Au by binding adatoms. The search started from the stated form of the head, with acidic protons free to move, so another form may be lower. No barrier to forming the layer, or to its falling apart, was calculated. The energies leave out the entropy that a gas loses on binding, and any solvent, so they don't by themselves say which density forms. ", "face": {"name": "bare TiN(100)", "made": "The slab was cut from the bulk crystal, with 4 atomic layers. The lowest 2 are held at the bulk's places. It keeps the lattice constants of r²SCAN+rVV10, and was relaxed again in each layer's own cell."}, "molecule": {"formula": "C₁₀H₆F₁₇O₃P", "smiles": "OP(=O)(O)CCC(F)(F)C(F)(F)C(F)(F)C(F)(F)C(F)(F)C(F)(F)C(F)(F)C(F)(F)F", "R": "1H,1H,2H,2H-perfluorodecyl"}, "equation": "R–PO(OH)₂ → RPO₃* + H₂", "notation": "* marks what is on the face, and a negative energy is downhill from the clean face and the gas. A tilt is from the face's normal, and the thickness runs from the clean face's highest atom to each molecule's highest, both other than H, and is averaged over the cell's molecules. The change of work function is that of the vacuum level over the face, against that under the slab.", "layers": [{"molecules_per_nm²": 3.74, "area_per_molecule_Å²": 26.8, "molecules_in_the_cell": 2, "k_points": "7×5", "energy_of_the_equation_per_molecule_eV": {"rev-vdW-DF2": -3.58, "r²SCAN+rVV10": -4.22, "optB88-vdW": -4.36, "BEEF-vdW": -3.47}, "energy_per_area_in_rev-vdW-DF2_eV_per_nm²": -13.4, "change_of_work_function_eV": {"rev-vdW-DF2": 2.72, "r²SCAN+rVV10": 2.95, "optB88-vdW": 2.79, "BEEF-vdW": 2.93}, "work_function_of_the_clean_slab_eV": {"rev-vdW-DF2": 3.18, "r²SCAN+rVV10": 2.78, "optB88-vdW": 3.19, "BEEF-vdW": 3.14}, "tilt_of_each_tail_degrees": [25, 25], "thickness_Å": 15.6, "gauche_bonds_within_the_cell's_tails": 0, "each_molecule's_bonds_to_the_face_Å": ["O–Ti 1.98, O–Ti 2.00, O–Ti 2.03", "O–Ti 1.97, O–Ti 2.01, O–Ti 2.03"], "packings_relaxed_with_the_potential": 78, "DFT's_other_packings_above_it_eV_per_molecule": [0.0, 0.03]}, {"molecules_per_nm²": 3.2, "area_per_molecule_Å²": 31.2, "molecules_in_the_cell": 2, "k_points": "5×6", "energy_of_the_equation_per_molecule_eV": {"rev-vdW-DF2": -3.74, "r²SCAN+rVV10": -4.27, "optB88-vdW": -4.44, "BEEF-vdW": -3.69}, "energy_per_area_in_rev-vdW-DF2_eV_per_nm²": -12.0, "change_of_work_function_eV": {"rev-vdW-DF2": 2.74, "r²SCAN+rVV10": 2.97, "optB88-vdW": 2.8, "BEEF-vdW": 2.93}, "work_function_of_the_clean_slab_eV": {"rev-vdW-DF2": 3.18, "r²SCAN+rVV10": 2.79, "optB88-vdW": 3.19, "BEEF-vdW": 3.14}, "tilt_of_each_tail_degrees": [34, 32], "thickness_Å": 14.9, "gauche_bonds_within_the_cell's_tails": 0, "each_molecule's_bonds_to_the_face_Å": ["O–Ti 1.98, O–Ti 2.01, O–Ti 2.06", "O–Ti 1.99, O–Ti 2.03, O–Ti 2.04"], "packings_relaxed_with_the_potential": 80, "DFT's_other_packings_above_it_eV_per_molecule": [0.02, 0.06]}, {"molecules_per_nm²": 2.8, "area_per_molecule_Å²": 35.7, "molecules_in_the_cell": 1, "k_points": "7×7", "energy_of_the_equation_per_molecule_eV": {"rev-vdW-DF2": -3.75, "r²SCAN+rVV10": -4.27, "optB88-vdW": -4.47, "BEEF-vdW": -3.73}, "energy_per_area_in_rev-vdW-DF2_eV_per_nm²": -10.5, "change_of_work_function_eV": {"rev-vdW-DF2": 2.35, "r²SCAN+rVV10": 2.55, "optB88-vdW": 2.4, "BEEF-vdW": 2.53}, "work_function_of_the_clean_slab_eV": {"rev-vdW-DF2": 3.2, "r²SCAN+rVV10": 2.8, "optB88-vdW": 3.2, "BEEF-vdW": 3.15}, "tilt_of_each_tail_degrees": [46], "thickness_Å": 13.3, "gauche_bonds_within_the_cell's_tails": 0, "each_molecule's_bonds_to_the_face_Å": ["O–Ti 1.99, O–Ti 2.02, O–Ti 2.05"], "packings_relaxed_with_the_potential": 80, "DFT's_other_packings_above_it_eV_per_molecule": [0.03, 0.1]}], "between_the_densities": {"molecules_per_nm²_with_the_lowest_energy_per_molecule": {"rev-vdW-DF2": 2.8, "r²SCAN+rVV10": 3.2, "optB88-vdW": 2.8, "BEEF-vdW": 2.8}, "one_density_is_within_0.05_eV_of_the_lowest_in_every_method": true, "energy_of_each_added_molecule_eV": {"from 2.80 to 3.20 per nm²": {"rev-vdW-DF2": -3.6, "r²SCAN+rVV10": -4.3, "optB88-vdW": -4.3, "BEEF-vdW": -3.4}, "from 3.20 to 3.74 per nm²": {"rev-vdW-DF2": -2.6, "r²SCAN+rVV10": -3.9, "optB88-vdW": -3.9, "BEEF-vdW": -2.1}}, "note": "An added molecule's energy is a small difference between two layers, which magnifies their errors several times."}, "structure_of_one_layer": {"molecules_per_nm²": 3.2, "cell_Å": [[-5.799, 7.456, 0.0], [-5.799, -3.314, 0.0], [0.0, 0.0, 42.0]], "atoms_Å": ["Ti -6.21 -1.24 1.00 held", "N -4.14 -0.83 1.00 held", "Ti -4.14 -0.83 3.11 held", "N -2.07 -0.41 3.11 held", "Ti -2.09 -0.39 5.21", "N -0.02 0.00 5.25", "Ti -0.07 -0.02 7.37", "N -2.86 3.76 7.37", "Ti -4.56 1.24 1.00 held", "N -2.49 1.66 1.00 held", "Ti -2.49 1.66 3.11 held", "N -6.21 -1.24 3.11 held", "Ti -6.22 -1.23 5.25", "N -4.15 -0.83 5.28", "Ti -4.10 -0.93 7.51", "N -7.03 2.91 7.33", "Ti -9.53 4.56 1.00 held", "N -7.46 4.97 1.00 held", "Ti -7.46 4.97 3.11 held", "N -5.38 5.38 3.11 held", "Ti -5.35 5.39 5.21", "N -9.10 2.48 5.28", "Ti -9.08 2.54 7.47", "N -6.23 -1.25 7.35", "Ti -2.07 -0.41 1.00 held", "N 0.00 0.00 1.00 held", "Ti 0.00 0.00 3.11 held", "N -9.53 4.56 3.11 held", "Ti -9.56 4.56 5.18", "N -7.45 4.97 5.23", "Ti -7.45 4.97 7.21", "N -4.55 1.23 7.18", "Ti -7.04 2.90 1.00 held", "N -4.97 3.31 1.00 held", "Ti -4.97 3.31 3.11 held", "N -2.90 3.73 3.11 held", "Ti -2.88 3.72 5.25", "N -6.62 0.82 5.29", "Ti -6.56 0.82 7.50", "N -9.54 4.55 7.16", "Ti -5.38 5.38 1.00 held", "N -9.11 2.49 1.00 held", "Ti -9.11 2.49 3.11 held", "N -7.04 2.90 3.11 held", "Ti -7.04 2.87 5.23", "N -4.97 3.32 5.26", "Ti -4.99 3.41 7.39", "N -2.09 -0.43 7.33", "Ti -2.90 3.73 1.00 held", "N -6.63 0.83 1.00 held", "Ti -6.63 0.83 3.11 held", "N -4.56 1.24 3.11 held", "Ti -4.56 1.24 5.22", "N -2.49 1.66 5.29", "Ti -2.54 1.63 7.49", "N -5.39 5.39 7.32", "O -3.21 1.42 9.37", "P -4.65 1.80 9.86", "O -5.82 0.87 9.42", "O -4.96 3.24 9.37", "C -4.54 1.76 11.65", "C -3.47 2.74 12.18", "C -2.99 2.28 13.54", "F -2.33 1.07 13.40", "F -4.06 2.07 14.39", "C -2.01 3.24 14.27", "F -0.80 3.21 13.62", "F -2.50 4.52 14.17", "C -1.79 2.91 15.79", "F -1.70 1.56 15.93", "F -2.88 3.36 16.48", "C -0.52 3.56 16.43", "F -0.42 4.85 15.99", "F 0.58 2.87 16.03", "C -0.56 3.57 18.00", "F -1.10 2.39 18.43", "F -1.37 4.59 18.41", "C 0.84 3.74 18.68", "F 1.52 2.55 18.58", "F 1.54 4.70 18.02", "C 0.76 4.14 20.19", "F -0.21 3.39 20.81", "F 0.42 5.46 20.28", "C 2.08 3.94 21.00", "F 1.92 4.47 22.23", "F 3.11 4.56 20.38", "F 2.38 2.63 21.14", "H -4.28 0.72 11.91", "H -5.53 1.97 12.08", "H -3.89 3.76 12.26", "H -2.60 2.78 11.51", "O -9.11 3.24 9.38", "P -10.06 4.39 9.84", "O -11.50 4.12 9.34", "O -9.63 5.83 9.40", "C -10.05 4.40 11.64", "C -8.65 4.63 12.20", "C -8.73 4.88 13.69", "F -9.39 3.84 14.31", "F -9.47 6.03 13.92", "C -7.34 5.05 14.38", "F -6.56 3.98 14.04", "F -6.75 6.18 13.87", "C -7.41 5.12 15.95", "F -7.70 3.87 16.39", "F -8.41 5.97 16.33", "C -6.10 5.61 16.66", "F -5.77 6.85 16.20", "F -5.10 4.73 16.34", "C -6.21 5.70 18.22", "F -6.87 4.62 18.71", "F -6.93 6.83 18.53", "C -4.82 5.79 18.95", "F -4.27 4.54 18.97", "F -3.99 6.62 18.25", "C -4.92 6.32 20.42", "F -5.98 5.74 21.05", "F -5.10 7.67 20.39", "C -3.65 6.04 21.29", "F -3.75 6.73 22.45", "F -2.53 6.43 20.65", "F -3.55 4.72 21.59", "H -10.47 3.44 11.98", "H -10.75 5.20 11.95", "H -8.17 5.51 11.73", "H -8.00 3.76 12.01"]}, "run_times": ["rev-vdW-DF2 relaxation of a molecule in VASP, with the learned potential PET-MAD-S choosing the steps, 3 runs (37 atoms): 749 to 2,086 s each on 32 vCPUs (AMD EPYC).", "single points of a molecule in VASP, in rev-vdW-DF2, optB88-vdW, BEEF-vdW (37 atoms): 1,159 s on 32 vCPUs (AMD EPYC).", "single points of a molecule in VASP, in r²SCAN+rVV10 (37 atoms): 684 s on 32 vCPUs (AMD EPYC).", "rev-vdW-DF2 relaxation of a molecule in VASP, with the learned potential PET-MAD-S choosing the steps (2 atoms): 160 s on 8 vCPUs (AMD EPYC).", "single points of a molecule in VASP, in rev-vdW-DF2, optB88-vdW, BEEF-vdW (2 atoms): 206 s on 8 vCPUs (AMD EPYC).", "single points of a molecule in VASP, in r²SCAN+rVV10 (2 atoms): 183 s on 8 vCPUs (AMD EPYC).", "search over packings with the learned potential PET-MAD-S and D3, 2 runs (118 to 126 atoms): 533 to 861 s each on 32 vCPUs (AMD EPYC, Intel Xeon).", "rev-vdW-DF2 relaxation in VASP, with the learned potential PET-MAD-S choosing the steps, 11 runs (56 to 126 atoms): 2,007 to 16,082 s each on 32 vCPUs (AMD EPYC, Intel Xeon).", "rev-vdW-DF2 relaxation in VASP, with the learned potential PET-MAD-S choosing the steps, 6 runs (32 to 48 atoms): 1,388 to 3,415 s each on 16 vCPUs (AMD EPYC).", "single points in VASP, in rev-vdW-DF2, optB88-vdW, BEEF-vdW, 6 runs (56 to 126 atoms): 3,896 to 9,804 s each on 32 vCPUs (AMD EPYC, Intel Xeon).", "single points in VASP, in rev-vdW-DF2, optB88-vdW, BEEF-vdW, 4 runs (32 to 48 atoms): 2,397 to 7,502 s each on 16 vCPUs (AMD EPYC, Intel Xeon).", "single points in VASP, in r²SCAN+rVV10, 6 runs (32 to 126 atoms): 3,433 to 14,183 s each on 32 vCPUs (AMD EPYC).", "single points in VASP, in rev-vdW-DF2, with spin, 3 runs (67 to 126 atoms): 1,526 to 4,997 s each on 32 vCPUs (AMD EPYC).", "search over packings with the learned potential PET-MAD-S and D3 (67 atoms): 419 s on 16 vCPUs (Intel Xeon)."]}